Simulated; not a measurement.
{"formula": "La4Cu6MgS10", "space_group": "P-1", "property": "band gap", "method": {"name": "HSE06, without phonons or spin–orbit coupling, but for the values that name the coupling", "program": "dft", "known_error": "In our tests on 80 compounds of Cu or Ag, HSE06 missed the measured gap by 0.35 eV on average, and was usually too narrow."}, "notes": ["HSE06's band edges were sought on its k-mesh, at points where the ground state's bands lie at or near their edges, and where its own levels pointed to a narrower gap. So a place that symmetry doesn't fix is usually taken from those bands, and is only rough.", "Coordinates of k are in the reciprocal axes of the conventional cell."], "structure": {"cell": {"a": 6.612, "b": 7.306, "c": 8.825, "alpha": 83.71, "beta": 74.27, "gamma": 90}, "sites": [["La", "2i", 0.2231, 0.4269, 0.672], ["La", "2i", 0.4409, 0.0902, 0.2529], ["Cu", "2i", 0.0577, 0.8399, 0.5503], ["Cu", "2i", 0.1666, 0.4044, 0.0735], ["Cu", "2i", 0.2795, 0.7014, 0.1556], ["Mg", "1a", 0, 0, 0], ["S", "2i", 0.0311, 0.9123, 0.2838], ["S", "2i", 0.18, 0.4067, 0.3317], ["S", "2i", 0.182, 0.6921, 0.919], ["S", "2i", 0.3697, 0.2049, 0.9259], ["S", "2i", 0.4104, 0.7707, 0.4996]], "relaxed_in": "r²SCAN", "starting_structure": "a guess, made by putting other elements into another crystal's structure, and relaxing or resizing it with learned potentials"}, "values": {"band_gap_eV": 2.51, "gap_type": "indirect", "valence_top_at": "Γ", "conduction_bottom_at": "near k = (0.17, 0, −0.33)", "least_direct_gap_eV": 2.75, "least_direct_gap_at": "near k = (0.13, 0, −0.29)", "band_gap_with_spin_orbit_eV": 2.51}, "ground_state": {"method": "r²SCAN", "program": "dft", "energy_above_hull_meV_per_atom": 5, "band_gap_eV": 1.84, "magnetic_order": "none"}, "notes_on_the_results": {"notes": ["Spin–orbit coupling doesn't change the gap in r²SCAN on this structure, and so is taken not to change HSE06's."]}, "run_times": {"this_property": ["HSE06 single point with band energies (21 atoms, 30 k-points, bands at 11 k-points): 42 s on 32 vCPUs (AMD EPYC).", "r²SCAN+SOC single point with band energies (21 atoms, 30 k-points, with a search for the band edges over many further k-points): 41 s on 16 vCPUs (AMD EPYC).", "Together these used 33 vCPU-minutes.", "Of these, the runs added for a study of the band edges with spin–orbit coupling (methods run: r²SCAN+SOC) used 11 vCPU-minutes.", "A calculation may also rest on runs that weren't added for it."]}}